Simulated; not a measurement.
{"material": "amorphous Sb₁₀As₉Si₅S₇₆", "family": "chalcogenide glasses", "design": {"Ge": 0, "As": 9, "Sb": 10, "Si": 5, "Ga": 0, "chalcogens": {"S": 100}}, "nominal_atomic_percent": {"Sb": 10, "As": 9, "Si": 5, "S": 76.0}, "method": "One small cell of this glass. Two learned potentials were used, both NEPs fitted to r²SCAN-D3. The second is the first, fitted further with 1,739 structures of Sb with S, Se or Te. The second quenched this cell from the melt, at the density of its own larger glasses. The first's quench, which is also among the runs, only gave the glass's own record its density. r²SCAN-D3 in the DFT code relaxed the atoms without spin, with the volume held, and HSE06 was run on the result. A gap lies between a cell's highest filled and lowest empty levels at Γ. The gap without tail states leaves about four orbitals per hundred atoms out of each band. The formation energy is from the elements' crystals, with no correction. The quench is many orders of magnitude faster than any real melt's, and the glass has no hydrogen or pores, so a deposited film may be denser or lighter. This composition may crystallise or unmix when it is really melted. The potentials' structures are approximate, which can leave the gaps a little too narrow, and the second's haven't been compared with measurements. No glass with Sb and without Ge was compared with measurements.", "check_against_measurements": "None of these values has been checked against measurements.", "atoms_in_the_cell": {"As": 7, "S": 59, "Sb": 7, "Si": 4}, "shows_crystalline_order": false, "formation_energy_ev_per_atom": -0.119, "r2scan_gap_ev": null, "r2scan_gap_without_tail_states_ev": 2.32, "hse06_gap_ev": null, "hse06_gap_without_tail_states_ev": 2.99, "relaxation": {"converged": true, "largest_force_left_ev_per_angstrom": 0.049}, "structure_from_the_learned_potential": {"cubic_cell_side_angstrom": 12.847, "positions_angstrom": {"As": [[12.648, 2.795, 0.055], [8.459, 11.153, 1.245], [4.299, 8.255, 5.193], [1.825, 6.717, 1.65], [8.526, 8.767, 7.503], [0.2, 12.061, 5.403], [10.123, 0.588, 8.23]], "S": [[8.789, 6.81, 6.208], [5.903, 12.184, 3.789], [7.57, 7.066, 0.896], [3.711, 6.755, 9.994], [7.128, 5.349, 1.977], [3.909, 1.759, 5.76], [1.719, 9.875, 9.934], [9.966, 12.007, 2.707], [12.602, 7.457, 1.411], [0.257, 0.969, 3.948], [10.314, 2.419, 5.423], [0.744, 0.043, 11.597], [5.38, 1.638, 9.438], [0.153, 4.339, 4.788], [11.374, 10.318, 7.496], [5.057, 6.495, 6.486], [3.259, 0.041, 6.661], [7.164, 4.917, 11.211], [12.308, 1.53, 11.008], [6.144, 2.582, 3.097], [2.768, 8.271, 0.264], [7.48, 0.307, 0.765], [9.599, 11.502, 12.102], [5.711, 10.587, 7.447], [5.706, 5.081, 5.13], [1.279, 8.22, 6.447], [0.324, 1.837, 7.261], [2.752, 1.098, 1.98], [0.192, 3.694, 8.142], [5.079, 7.784, 3.122], [0.722, 6.734, 7.735], [6.509, 9.683, 5.827], [0.091, 10.468, 3.702], [3.705, 10.161, 9.827], [11.374, 10.532, 12.269], [2.495, 11.628, 5.265], [8.329, 7.414, 4.31], [11.35, 9.341, 4.191], [3.819, 4.297, 0.653], [4.09, 9.366, 7.922], [3.342, 4.8, 9.597], [9.685, 10.55, 4.13], [12.717, 11.861, 0.271], [10.871, 1.758, 1.151], [11.717, 11.826, 8.817], [10.607, 8.778, 8.633], [11.611, 4.684, 12.288], [9.623, 3.165, 1.842], [1.992, 4.971, 0.051], [2.098, 7.375, 4.78], [9.365, 4.679, 8.766], [7.262, 7.833, 9.113], [4.353, 0.665, 0.772], [8.716, 1.858, 10.809], [0.541, 4.045, 2.769], [8.27, 12.173, 8.245], [6.5, 2.938, 8.313], [10.125, 0.417, 5.941], [9.575, 7.448, 0.906]], "Sb": [[7.092, 0.064, 10.296], [10.993, 5.484, 1.716], [8.885, 6.463, 10.384], [3.15, 3.365, 2.852], [6.292, 1.307, 5.21], [2.26, 4.816, 7.34], [1.583, 7.597, 11.017]], "Si": [[12.432, 2.376, 5.339], [6.537, 6.399, 3.716], [5.964, 0.673, 2.174], [7.919, 3.53, 9.796]]}}, "structure_relaxed_by_dft": {"cubic_cell_side_angstrom": 12.847, "positions_angstrom": {"As": [[12.65, 2.815, 12.543], [8.106, 10.955, 1.003], [4.601, 7.922, 5.974], [2.368, 6.741, 1.693], [8.279, 8.158, 7.71], [0.096, 12.194, 5.141], [9.7, 0.678, 7.734]], "S": [[9.015, 6.252, 6.625], [5.464, 11.698, 3.085], [7.882, 7.195, 0.864], [3.956, 6.416, 9.97], [7.107, 5.634, 1.977], [4.123, 1.498, 5.552], [2.511, 9.924, 10.344], [9.474, 11.795, 2.615], [0.281, 7.637, 1.353], [0.245, 1.252, 3.876], [10.062, 2.648, 5.142], [0.466, 0.053, 11.282], [5.345, 1.805, 9.296], [12.741, 4.669, 4.673], [11.096, 10.128, 7.607], [5.408, 5.89, 6.661], [2.876, 0.219, 6.538], [7.269, 4.404, 11.528], [12.109, 1.619, 10.686], [5.883, 2.287, 2.614], [3.425, 8.22, 0.402], [7.403, 0.193, 0.455], [9.436, 10.929, 11.927], [4.64, 11.273, 7.952], [5.963, 4.783, 5.001], [1.585, 8.732, 6.757], [0.09, 2.252, 7.18], [2.599, 0.904, 1.734], [12.587, 4.175, 7.883], [5.552, 8.032, 3.931], [0.774, 7.27, 8.067], [5.286, 10.901, 6.059], [12.608, 10.763, 3.363], [4.495, 10.272, 10.772], [11.327, 10.381, 12.448], [2.284, 11.642, 5.176], [8.92, 6.903, 4.666], [11.303, 9.396, 4.026], [4.073, 4.161, 0.625], [5.563, 9.725, 9.125], [2.862, 4.696, 9.697], [9.404, 10.405, 4.066], [12.458, 12.037, 0.1], [10.929, 2.31, 1.29], [11.245, 11.961, 8.494], [10.104, 8.841, 8.894], [11.957, 4.876, 11.989], [9.74, 3.876, 1.517], [2.26, 4.996, 0.164], [2.429, 7.797, 5.173], [9.666, 4.359, 9.153], [7.282, 7.168, 9.451], [4.017, 0.437, 0.304], [8.683, 1.378, 10.539], [0.503, 4.379, 2.72], [7.882, 12.214, 7.712], [6.632, 3.037, 8.258], [9.878, 0.604, 5.432], [9.771, 7.674, 1.432]], "Sb": [[6.828, 12.76, 9.897], [11.538, 5.736, 1.415], [8.976, 6.027, 10.843], [3.492, 2.988, 2.73], [6.234, 0.163, 5.089], [1.943, 5.2, 7.446], [2.15, 7.619, 11.184]], "Si": [[12.194, 2.643, 5.206], [6.926, 6.405, 3.985], [5.661, 0.379, 1.661], [8.006, 3.281, 9.879]]}}, "notes_on_the_results": {"why_null": "Values of r2scan_gap_ev and hse06_gap_ev that aren't known to be sound are left out."}, "run_times": ["the first learned potential's quench at 0.5 K/ps in LAMMPS, 4 melts to a run, 4 runs (400 atoms): 6,314 to 6,529 s each on 4 vCPUs (AMD EPYC).", "the second learned potential's quench at 0.5 K/ps in LAMMPS, 16 melts to a run: 5,709 s on 16 vCPUs (AMD EPYC).", "the second learned potential's quench of small cells in LAMMPS, 6 cells to a run: 131 s on 8 vCPUs (AMD EPYC).", "r²SCAN-D3 relaxation of the atoms in the DFT code, 6 cells to a run: 441 s on 16 vCPUs (Intel Xeon).", "HSE06 single point, 6 cells to a run: 129 s on 16 vCPUs (Intel Xeon).", "r²SCAN-D3 single point, 6 cells to a run: 76 s on 16 vCPUs (Intel Xeon)."]}